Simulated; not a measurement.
{"material": "P3₁21 GaAsO₄(0001) on P6₃/mmc WS₂(0001)", "family": "junctions of semiconductors and insulators", "design": {"substrate": "WS2", "film": "GaAsO4", "fit": 1}, "method": "One abrupt interface between two stoichiometric slabs in vacuum, at 0 K, with the film strained to the substrate. Each crystal was relaxed beforehand in r²SCAN+rVV10 in VASP. The learned potential PET-MAD ranked its faces and endings, and with D3 chose the arrangement, and but for a ferromagnet set the film's thinning and inner displacements and each slab's far face, which DFT holds as they are. r²SCAN+rVV10 in our DFT code (PAW, 480 eV, dipole correction) relaxed up to 6 Å on each side of the interface, and the same atoms of each slab alone, for up to three pairs of endings. The values are those of the pair with the highest work of separation less what its two cuts cost in the potential. Band edges are those of the unstrained bulk crystals in HSE06, plus any spin–orbit shift from r²SCAN in VASP, lined up by the atoms' potentials in each slab's middle, and followed to the interface along any field there.", "check_against_measurements": {"summary": "The valence offsets were compared with published measurements on 103 pairs, whatever face was measured, and the conduction offsets on 40, many of them derived from measured gaps. They were 0.91 and 0.93 eV off (root mean square). Half of the valence offsets were within 0.38 eV, but 19 missed by over 1 eV, and the worst by 3.9 eV. Sorted afterwards, those with a face that is said to be made neutral by a partly filled plane, or with a warning of a field, did no better than predicting no change, and those with a gap of over 6 eV were about 1.2 eV off. The work and the dipole are unchecked. About a fifth of the library was added after this comparison: most of its magnets, ordered alloys and semimetals, every crystal of over 24 atoms, and those with Pr, Nd or a noble gas.", "properties": {"valence offset": {"bar": "missed, with a mean error in a change of 0.92 eV, against a bar of 0.35 and 1.76 for predicting no change", "least_change_taken_as_resolved": "0.95 eV"}, "conduction offset": {"bar": "missed, with a mean error in a change of 0.70 eV, against a bar of 0.35 and 1.42 for predicting no change", "least_change_taken_as_resolved": "0.95 eV"}}}, "warnings": ["GaAsO₄'s bare levels, and so the dipole, are those of its partly filled plane, and may be far from a real surface's.", "Nothing tests whether the two crystals would react, or whether this interface could be grown. Other faces, endings or oxygen contents can give very different values."], "caution": "Some of these results are doubtful; see the notes after them.", "substrate": {"formula": "WS2", "space_group": "P6_3/mmc", "lattice_lengths_A": [3.167, 3.167, 12.419], "face": "(0001)", "cells_in_the_ending": 1, "outer_planes_before_relaxing": "S, W at 1.6 Å", "hse06_gap_eV": 1.5, "spin_orbit_coupling_included": true, "bare_ionisation_energy_eV": 5.45, "bare_electron_affinity_eV": 3.95}, "film": {"formula": "GaAsO4", "space_group": "P3_121", "lattice_lengths_A": [4.926, 4.926, 11.423], "face": "(0001)", "cells_in_the_ending": 4, "outer_planes_before_relaxing": "Ga₂, O₄ at 0.5 Å, O₄ at 1.5 Å, As₄ at 1.9 Å", "hse06_gap_eV": 5.31, "spin_orbit_coupling_included": true, "bare_ionisation_energy_eV": 9.01, "bare_electron_affinity_eV": 3.7}, "fit": "4 cells of GaAsO₄(0001) on 9 of WS₂(0001), with [1-210] along [11-20], in 78.2 Å² and 228 atoms; the film is strained by −3.5% and −3.5% in the plane and +3.4% along its normal", "values": {"work_of_separation_J_per_m2": 0.3, "shortest_distance_across_A": 2.81}, "standard_errors": {}, "definitions": {"work_of_separation_J_per_m2": "The energy to part the interface into two relaxed slabs, with the film still strained.", "shortest_distance_across_A": "The shortest distance between an atom of the substrate and one of the film.", "standard_errors": "Rough allowances for tied endings, a field in a slab or charge in r²SCAN's bands. They aren't statistical, and leave out the method's own error."}, "search": ["the learned potential PET-MAD, with D3's dispersion, relaxed 32 placings, and has a work of separation of 0.36 J/m² for this one", "WS₂ ends, before relaxing and in one cell of its face, in S, W at 1.6 Å", "GaAsO₄(0001) is made neutral by a partly filled outer plane, and ends, before relaxing and in 4 cells of its face, in Ga₂, O₄ at 0.5 Å, O₄ at 1.5 Å, As₄ at 1.9 Å"], "bonding": "shortest distance across 2.81 Å (O–S, the film's atom first); contacts within 1.17 times their covalent radii and 0.7 Å of both atoms' shortest: none", "structure": {"cell_A": [[9.502, 0.0, 0.0], [-4.751, 8.229, 0.0], [0.0, 0.0, 56.0]], "symbols": "S W S S W S S W S S W S S W S S W S S W S S W S S W S S W S S W S S W S S W S S W S S W S S W S S W S S W S S W S S W S S W S S W S S W S S W S S W S S W S S W S S W S S W S S W S S W S S W S S W S S W S S W S S W S Ga Ga O O O O O O O O As As As As O O O O O O O O Ga Ga Ga Ga O O O O O O O O As As As As O O O O O O O O Ga Ga Ga Ga O O O O O O O O As As As As O O O O O O O O Ga Ga Ga Ga O O O O O O O O As As As As O O O O O O O O Ga Ga Ga Ga O O O O O O O O As As As As O O O O O O O O Ga Ga", "substrate_atoms": 108, "positions_from_the_learned_potential_A": [[1.58, 0.91, 6.74], [-0.0, 1.83, 8.3], [1.58, 0.91, 9.86], [-0.0, 1.83, 12.91], [1.58, 0.91, 14.48], [-0.0, 1.83, 16.04], [1.58, 0.91, 19.12], [-0.0, 1.83, 20.69], [1.58, 0.91, 22.25], [7.92, 2.73, 25.24], [-0.01, 1.83, 26.82], [7.89, 2.75, 28.35], [0.0, 3.66, 6.74], [-1.58, 4.57, 8.3], [0.0, 3.66, 9.86], [-1.58, 4.57, 12.91], [-0.0, 3.66, 14.48], [-1.58, 4.57, 16.04], [-0.0, 3.66, 19.12], [-1.58, 4.57, 20.69], [-0.0, 3.66, 22.25], [-3.17, 5.49, 25.24], [-1.58, 4.57, 26.79], [-3.14, 5.47, 28.36], [-1.58, 6.4, 6.74], [-3.17, 7.31, 8.3], [-1.58, 6.4, 9.86], [-3.17, 7.31, 12.91], [-1.58, 6.4, 14.48], [-3.17, 7.31, 16.04], [-1.58, 6.4, 19.12], [-3.17, 7.31, 20.69], [-1.58, 6.4, 22.25], [-4.75, 8.22, 25.27], [-3.16, 7.3, 26.82], [4.75, 8.22, 28.38], [4.75, 0.91, 6.74], [3.17, 1.83, 8.3], [4.75, 0.91, 9.86], [3.17, 1.83, 12.91], [4.75, 0.91, 14.48], [3.17, 1.83, 16.04], [4.75, 0.91, 19.12], [3.17, 1.83, 20.69], [4.75, 0.91, 22.25], [1.59, 2.74, 25.28], [3.17, 1.82, 26.84], [1.57, 2.75, 28.39], [3.17, 3.66, 6.74], [1.58, 4.57, 8.3], [3.17, 3.66, 9.86], [1.58, 4.57, 12.91], [3.17, 3.66, 14.48], [1.58, 4.57, 16.04], [3.17, 3.66, 19.12], [1.58, 4.57, 20.69], [3.17, 3.66, 22.25], [0.02, 5.49, 25.25], [1.58, 4.57, 26.82], [-0.01, 5.48, 28.38], [1.58, 6.4, 6.74], [-0.0, 7.31, 8.3], [1.58, 6.4, 9.86], [-0.0, 7.31, 12.91], [1.58, 6.4, 14.48], [-0.0, 7.31, 16.04], [1.58, 6.4, 19.12], [-0.0, 7.31, 20.69], [1.58, 6.4, 22.25], [3.17, 0.0, 25.27], [0.0, 7.31, 26.82], [-1.58, 8.22, 28.39], [7.92, 0.91, 6.74], [6.33, 1.83, 8.3], [7.92, 0.91, 9.86], [6.33, 1.83, 12.91], [7.92, 0.91, 14.48], [6.33, 1.83, 16.04], [7.92, 0.91, 19.12], [6.33, 1.83, 20.69], [7.92, 0.91, 22.25], [4.74, 2.73, 25.25], [6.33, 1.82, 26.8], [4.77, 2.74, 28.38], [6.34, 3.66, 6.74], [4.75, 4.57, 8.3], [6.33, 3.66, 9.86], [4.75, 4.57, 12.91], [6.33, 3.66, 14.48], [4.75, 4.57, 16.04], [6.33, 3.66, 19.12], [4.75, 4.57, 20.69], [6.33, 3.66, 22.25], [3.17, 5.48, 25.26], [4.77, 4.56, 26.81], [3.19, 5.48, 28.37], [4.75, 6.4, 6.74], [3.17, 7.31, 8.3], [4.75, 6.4, 9.86], [3.17, 7.31, 12.91], [4.75, 6.4, 14.48], [3.17, 7.31, 16.04], [4.75, 6.4, 19.12], [3.17, 7.31, 20.69], [4.75, 6.4, 22.25], [1.59, 8.22, 25.25], [3.17, 7.31, 26.82], [6.34, 0.0, 28.37], [7.59, 0.5, 48.17], [2.79, 0.48, 48.18], [-0.3, 5.27, 49.26], [6.37, 1.53, 49.2], [1.6, 1.55, 49.18], [4.29, 5.21, 49.26], [-2.56, 6.96, 48.5], [3.88, 2.14, 48.05], [-0.87, 2.12, 48.03], [2.16, 6.97, 48.46], [-1.14, 6.07, 48.12], [5.53, 2.24, 47.92], [0.78, 2.25, 47.89], [3.57, 6.06, 48.12], [-0.48, 7.67, 47.5], [6.07, 3.72, 47.34], [1.33, 3.7, 47.33], [4.33, 7.66, 47.55], [-1.14, 5.34, 46.58], [6.3, 1.1, 46.72], [1.51, 1.11, 46.69], [3.64, 5.32, 46.61], [-2.13, 3.93, 46.01], [0.4, 8.05, 45.93], [-4.35, 8.05, 45.94], [2.63, 3.93, 46.02], [1.38, 6.64, 45.37], [-1.04, 2.57, 45.36], [3.71, 2.57, 45.36], [-3.34, 6.67, 45.36], [6.48, 4.24, 44.41], [4.11, 0.14, 44.46], [8.86, 0.14, 44.47], [1.75, 4.25, 44.42], [1.1, 5.74, 43.99], [8.23, 1.63, 43.99], [3.48, 1.63, 43.99], [5.85, 5.74, 43.99], [-0.5, 5.45, 43.55], [6.63, 1.33, 43.55], [1.88, 1.33, 43.55], [4.26, 5.45, 43.55], [-2.99, 6.42, 42.59], [4.14, 2.31, 42.59], [-0.61, 2.31, 42.59], [1.76, 6.42, 42.59], [-1.27, 6.15, 42.04], [5.86, 2.04, 42.04], [1.11, 2.04, 42.04], [3.48, 6.15, 42.04], [-0.6, 7.75, 41.46], [6.52, 3.64, 41.46], [1.77, 3.64, 41.46], [4.15, 7.75, 41.46], [-1.14, 5.24, 40.45], [5.99, 1.13, 40.45], [1.24, 1.13, 40.45], [3.61, 5.24, 40.45], [-2.09, 3.92, 40.05], [0.29, 8.03, 40.05], [-4.46, 8.03, 40.05], [2.66, 3.92, 40.05], [1.34, 6.8, 39.61], [-1.04, 2.68, 39.61], [3.72, 2.68, 39.61], [-3.41, 6.8, 39.61], [6.49, 4.15, 38.66], [4.11, 0.03, 38.66], [8.87, 0.03, 38.66], [1.74, 4.15, 38.66], [1.11, 5.77, 38.1], [8.24, 1.66, 38.1], [3.49, 1.66, 38.1], [5.86, 5.77, 38.1], [-0.6, 5.55, 37.52], [6.52, 1.43, 37.52], [1.77, 1.43, 37.52], [4.15, 5.55, 37.52], [-2.91, 6.35, 36.52], [4.21, 2.23, 36.52], [-0.54, 2.23, 36.52], [1.84, 6.35, 36.52], [-1.29, 6.18, 36.11], [5.83, 2.07, 36.11], [1.08, 2.07, 36.11], [3.46, 6.18, 36.11], [-0.68, 7.68, 35.66], [6.44, 3.56, 35.64], [1.56, 3.55, 35.49], [3.93, 7.67, 35.48], [-1.03, 5.21, 34.74], [6.14, 1.08, 34.76], [1.4, 0.94, 34.92], [3.8, 5.03, 34.96], [-2.04, 3.82, 34.14], [0.43, 7.86, 34.23], [-4.45, 8.05, 34.03], [2.7, 3.93, 34.03], [1.32, 6.39, 33.54], [-1.08, 2.4, 33.45], [3.69, 2.41, 33.68], [-3.5, 6.53, 33.62], [6.4, 4.07, 32.61], [-0.51, 8.19, 32.63], [3.76, 8.18, 32.54], [1.42, 3.99, 32.51], [0.74, 5.6, 32.12], [7.97, 1.59, 32.02], [3.29, 1.31, 32.47], [5.5, 5.45, 32.43], [-0.79, 5.39, 31.66], [6.5, 1.4, 31.38], [1.6, 0.93, 32.44], [3.81, 5.09, 32.5], [5.26, 6.33, 30.96], [3.15, 2.19, 30.98], [-0.4, 2.11, 30.84], [1.75, 6.27, 30.88], [1.3, 2.47, 31.33], [3.44, 6.64, 31.44]], "relaxed_positions_A": [[1.58, 0.91, 6.74], [-0.0, 1.83, 8.3], [1.58, 0.91, 9.86], [0.0, 1.83, 12.91], [1.58, 0.91, 14.48], [0.0, 1.83, 16.04], [1.58, 0.91, 19.12], [0.0, 1.83, 20.69], [1.58, 0.91, 22.25], [7.91, 2.73, 25.31], [-0.03, 1.83, 26.9], [7.88, 2.76, 28.43], [0.0, 3.66, 6.74], [-1.58, 4.57, 8.3], [0.0, 3.66, 9.86], [-1.58, 4.57, 12.91], [0.0, 3.66, 14.48], [-1.58, 4.57, 16.04], [0.0, 3.66, 19.12], [-1.58, 4.57, 20.69], [0.0, 3.66, 22.25], [-3.18, 5.5, 25.32], [-1.59, 4.57, 26.86], [-3.15, 5.47, 28.44], [-1.58, 6.4, 6.74], [-3.17, 7.31, 8.3], [-1.58, 6.4, 9.86], [-3.17, 7.31, 12.91], [-1.58, 6.4, 14.48], [-3.17, 7.31, 16.04], [-1.58, 6.4, 19.12], [-3.17, 7.31, 20.69], [-1.58, 6.4, 22.25], [-4.76, 8.23, 25.34], [-3.17, 7.31, 26.9], [4.74, 8.23, 28.46], [4.75, 0.91, 6.74], [3.17, 1.83, 8.3], [4.75, 0.91, 9.86], [3.17, 1.83, 12.91], [4.75, 0.91, 14.48], [3.17, 1.83, 16.04], [4.75, 0.91, 19.12], [3.17, 1.83, 20.69], [4.75, 0.91, 22.25], [1.58, 2.74, 25.36], [3.16, 1.83, 26.92], [1.55, 2.75, 28.48], [3.17, 3.66, 6.74], [1.58, 4.57, 8.3], [3.17, 3.66, 9.86], [1.58, 4.57, 12.91], [3.17, 3.66, 14.48], [1.58, 4.57, 16.04], [3.17, 3.66, 19.12], [1.58, 4.57, 20.69], [3.17, 3.66, 22.25], [0.01, 5.49, 25.33], [1.57, 4.58, 26.91], [-0.02, 5.48, 28.45], [1.58, 6.4, 6.74], [-0.0, 7.31, 8.3], [1.58, 6.4, 9.86], [0.0, 7.31, 12.91], [1.58, 6.4, 14.48], [0.0, 7.31, 16.04], [1.58, 6.4, 19.12], [0.0, 7.31, 20.69], [1.58, 6.4, 22.25], [3.16, 0.01, 25.35], [-0.01, 7.31, 26.9], [-1.59, 8.22, 28.48], [7.92, 0.91, 6.74], [6.33, 1.83, 8.3], [7.92, 0.91, 9.86], [6.33, 1.83, 12.91], [7.92, 0.91, 14.48], [6.33, 1.83, 16.04], [7.92, 0.91, 19.12], [6.33, 1.83, 20.69], [7.92, 0.91, 22.25], [4.73, 2.74, 25.33], [6.32, 1.83, 26.88], [4.76, 2.75, 28.46], [6.34, 3.66, 6.74], [4.75, 4.57, 8.3], [6.33, 3.66, 9.86], [4.75, 4.57, 12.91], [6.33, 3.66, 14.48], [4.75, 4.57, 16.04], [6.33, 3.66, 19.12], [4.75, 4.57, 20.69], [6.33, 3.66, 22.25], [3.16, 5.48, 25.34], [4.76, 4.57, 26.88], [3.19, 5.48, 28.45], [4.75, 6.4, 6.74], [3.17, 7.31, 8.3], [4.75, 6.4, 9.86], [3.17, 7.31, 12.91], [4.75, 6.4, 14.48], [3.17, 7.31, 16.04], [4.75, 6.4, 19.12], [3.17, 7.31, 20.69], [4.75, 6.4, 22.25], [1.57, 8.22, 25.33], [3.16, 7.32, 26.89], [6.33, 0.01, 28.46], [7.64, 0.51, 48.18], [2.83, 0.5, 48.19], [-0.26, 5.29, 49.27], [6.41, 1.55, 49.21], [1.64, 1.56, 49.19], [4.34, 5.22, 49.27], [-2.52, 6.98, 48.51], [3.92, 2.15, 48.06], [-0.83, 2.14, 48.04], [2.2, 6.99, 48.47], [-1.1, 6.08, 48.12], [5.57, 2.26, 47.93], [0.82, 2.26, 47.9], [3.62, 6.08, 48.13], [-0.44, 7.69, 47.51], [6.11, 3.73, 47.34], [1.37, 3.72, 47.34], [4.37, 7.68, 47.56], [-1.09, 5.35, 46.59], [6.34, 1.12, 46.73], [1.55, 1.13, 46.7], [3.68, 5.34, 46.61], [-2.09, 3.95, 46.01], [0.44, 8.07, 45.93], [-4.31, 8.06, 45.95], [2.67, 3.95, 46.02], [1.42, 6.66, 45.37], [-1.0, 2.59, 45.37], [3.75, 2.59, 45.37], [-3.3, 6.69, 45.37], [6.52, 4.26, 44.42], [4.15, 0.15, 44.47], [8.9, 0.15, 44.48], [1.79, 4.27, 44.43], [1.14, 5.76, 44.0], [8.27, 1.64, 44.0], [3.52, 1.64, 44.0], [5.89, 5.76, 44.0], [-0.45, 5.47, 43.56], [6.67, 1.35, 43.56], [1.92, 1.35, 43.56], [4.3, 5.47, 43.56], [-2.95, 6.44, 42.6], [4.18, 2.32, 42.6], [-0.57, 2.32, 42.6], [1.81, 6.44, 42.6], [-1.23, 6.17, 42.04], [5.9, 2.05, 42.04], [1.15, 2.05, 42.04], [3.52, 6.17, 42.04], [-0.56, 7.77, 41.47], [6.56, 3.66, 41.47], [1.81, 3.66, 41.47], [4.19, 7.77, 41.47], [-1.1, 5.26, 40.46], [6.03, 1.15, 40.46], [1.28, 1.15, 40.46], [3.65, 5.26, 40.46], [-2.05, 3.93, 40.06], [0.33, 8.05, 40.06], [-4.42, 8.05, 40.06], [2.7, 3.93, 40.06], [1.38, 6.81, 39.62], [-0.99, 2.7, 39.62], [3.76, 2.7, 39.62], [-3.37, 6.81, 39.62], [6.53, 4.16, 38.66], [4.16, 0.05, 38.66], [8.91, 0.05, 38.66], [1.78, 4.16, 38.66], [1.15, 5.79, 38.11], [8.28, 1.67, 38.11], [3.53, 1.67, 38.11], [5.91, 5.79, 38.11], [-0.56, 5.56, 37.53], [6.56, 1.45, 37.53], [1.81, 1.45, 37.53], [4.19, 5.56, 37.53], [-2.87, 6.36, 36.53], [4.25, 2.25, 36.53], [-0.5, 2.25, 36.53], [1.88, 6.36, 36.53], [-1.25, 6.2, 36.12], [5.88, 2.08, 36.12], [1.12, 2.08, 36.12], [3.5, 6.2, 36.12], [-0.64, 7.69, 35.68], [6.48, 3.58, 35.65], [1.59, 3.56, 35.48], [3.97, 7.67, 35.48], [-0.98, 5.22, 34.76], [6.18, 1.09, 34.78], [1.45, 0.92, 34.97], [3.83, 5.01, 35.0], [-2.0, 3.84, 34.15], [0.47, 7.87, 34.24], [-4.4, 8.08, 34.02], [2.73, 3.96, 34.02], [1.34, 6.38, 33.57], [-1.06, 2.39, 33.5], [3.69, 2.4, 33.71], [-3.48, 6.52, 33.65], [6.41, 4.06, 32.64], [-0.54, 8.17, 32.69], [3.77, 8.16, 32.57], [1.43, 3.98, 32.51], [0.73, 5.59, 32.16], [7.96, 1.57, 32.08], [3.27, 1.3, 32.51], [5.51, 5.44, 32.47], [-0.81, 5.37, 31.75], [6.47, 1.37, 31.5], [1.58, 0.93, 32.49], [3.81, 5.08, 32.54], [5.25, 6.32, 31.0], [3.14, 2.16, 31.03], [-0.43, 2.1, 30.88], [1.73, 6.28, 30.93], [1.29, 2.45, 31.32], [3.43, 6.62, 31.47]], "largest_force_eV_per_A": 0.059}, "notes_on_the_results": {"warnings": ["The slab of GaAsO₄ carries a field, by which its levels are put 0.34 eV higher at the interface than in its middle. The values are less sure for that.", "The interface has rearranged, moving an atom of S in WS₂ by 1.9 Å and an atom of Ga in GaAsO₄ by 1.3 Å. The work includes that, and another search could end elsewhere."]}, "run_times": ["structure search with the learned potential PET-MAD and D3 (228 atoms): 851 s on 16 vCPUs (AMD EPYC).", "r²SCAN+rVV10 potentials and edges of a bulk crystal in our DFT code, 2 runs (6 to 18 atoms): 7 to 16 s each on 16 vCPUs (AMD EPYC).", "HSE06 band edges of a bulk crystal in our DFT code, 2 runs (6 to 18 atoms): 10 to 16 s each on 16 vCPUs (AMD EPYC).", "r²SCAN+rVV10 relaxation of a slab in our DFT code, 3 runs (108 to 228 atoms): 83 to 527 s each on 16 vCPUs (AMD EPYC, Intel Xeon).", "r²SCAN+rVV10 single point of a slab in our DFT code (228 atoms): 233 s on 60 vCPUs (AMD EPYC).", "r²SCAN+rVV10 single point of a slab in our DFT code, 2 runs (108 to 120 atoms): 117 to 185 s each on 16 vCPUs (AMD EPYC, Intel Xeon)."]}